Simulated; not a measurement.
{"formula": "Ba2SbAt", "space_group": "R-3m", "property": "relaxed structure and formation energy", "method": {"name": "r²SCAN+rVV10", "program": "our DFT code", "known_error": "On compounds with a large volume per atom in our tests, it missed measured formation enthalpies by 0.06 eV per atom and volumes by 1.7% on average."}, "notes": ["A learned potential took the relaxation's first steps, and DFT finished it. No distortion of lower symmetry was looked for, except any that an order of spins or orbitals brings, so the crystal may be unstable against one.", "The values with spin–orbit coupling rest on a further run, with no atom moved. All the others leave it out. In our tests on six compounds, our DFT code and VASP differed by 0.01 eV per atom on average in the coupling's effect on the formation energy.", "The hull is built from a list of measured and predicted phases of these elements, in the same method. Most of those were relaxed by a learned potential and then loosely by DFT, which in a few left the potential's cell as it was.", "Our list of phases has no other structure of this formula, so none was compared.", "Nearly all the compounds of At from which the hull is built are copies of like elements' compounds, so a missing competing phase is likelier than usual.", "Spin–orbit coupling, left out unless a result names it, is strong in At. In our r²SCAN tests it raised four astatides' formation energies by 0.2 eV per At atom, lowered KAtF₄'s by as much, and narrowed the astatides' gaps by up to 0.9 eV.", "Astatine has no stable isotope, so this crystal is radioactive.", "The gap in r²SCAN+rVV10 is typically 20 to 30% too narrow, by our tests.", "With spin–orbit coupling a gap in r²SCAN+rVV10 is usually too narrow, so it needn't be nearer the real one than the gap without."], "values": {"formation_energy_eV_per_atom": -1.576, "energy_above_hull_meV_per_atom": 0, "band_gap_eV": 1.28, "gap_is_direct": false, "least_direct_gap_eV": 1.31, "density_g_per_cm3": 5.41, "volume_Å3_per_atom": 46.57, "magnetic_order": "none", "formation_energy_with_spin_orbit_eV_per_atom": -1.522, "band_gap_with_spin_orbit_eV": 1.07, "least_direct_gap_with_spin_orbit_eV": 1.2, "dimensions_of_bonding": 3, "is_polar": false, "nearest_neighbours_Å": {"Ba–Sb": 3.43, "Ba–At": 3.78}, "neighbours": {"Ba": "3 Sb at 3.43 Å and 3 At at 3.78 Å", "Sb": "6 Ba at 3.43 Å [octahedron, angles 85 to 95°]", "At": "6 Ba at 3.78 Å [AtBa₆ octahedron, angles 84 to 96°]"}, "lowest_mixture_of_other_formulas": [{"formula": "Ba8Sb5At", "space_group": "I-4", "share_of_atoms": 0.5, "formation_energy_eV_per_atom": -1.422, "structure_is_by_analogy": true}, {"formula": "Ba3SbAt3", "space_group": "I4_132", "share_of_atoms": 0.5, "formation_energy_eV_per_atom": -1.669, "structure_is_by_analogy": true}], "energy_above_that_mixture_meV_per_atom": -31}, "structure": {"cell": {"a": 5.073, "c": 25.072}, "sites": [["Ba", "6c", 0, 0, 0.2623], ["Sb", "3a", 0, 0, 0], ["At", "3b", 0, 0, 0.5]], "relaxed_in": "r²SCAN+rVV10", "before_relaxation": {"source": "a guess, made by putting other elements into another crystal's structure, with its cell estimated from like compounds, by learned potentials and a fit to DFT's volumes", "space_group": "R-3m", "cell": {"a": 5.135, "c": 25.028}, "sites": [["Ba", "6c", 0, 0, 0.2639], ["Sb", "3a", 0, 0, 0], ["At", "3b", 0, 0, 0.5]]}}, "notes_on_the_results": {"notes": ["The formation energy is relative to bcc Ba, rhombohedral Sb and solid At₂ (a calculated form, as the solid has never been made).", "The relaxed crystal is itself among the listed phases, one built by analogy with a form of Ba₂SbI.", "No moments survive from a start with parallel spins.", "The band gap is indirect, from Γ to the zone-boundary point k = (0, 0.5, 1). The least direct gap lies at the zone-boundary point k = (0, 0.5, 1). Here k is in the reciprocal axes of the conventional cell."]}, "run_times": {"relaxation_and_ground_state": ["The learned potential PET-MAD, first guess at the structure, which DFT may not use (4 atoms): 14 s on 4 vCPUs (AMD EPYC).", "Our DFT code, r²SCAN+rVV10 single point, 2 runs (4 atoms): 16 s (32 k-points) and 29 s (49 k-points, spin-polarised) on 4 vCPUs (Intel Xeon).", "Our DFT code, r²SCAN+rVV10 relaxation, 2 runs (4 atoms): 83 s (242 k-points, 6 steps) and 2.6 min (49 k-points, 13 steps) on 4 vCPUs (Intel Xeon).", "Our DFT code, r²SCAN+rVV10 single point with band energies, 2 runs (4 atoms, 49 k-points): 13 s (bands at 8 k-points) and 19 s (bands at 36 k-points) on 4 vCPUs (Intel Xeon).", "Our DFT code, r²SCAN+rVV10+SOC single point with band energies (4 atoms, 32 k-points, bands at 7 k-points): 56 s on 4 vCPUs (Intel Xeon).", "Our DFT code, r²SCAN+rVV10+SOC single point with band energies (4 atoms, 32 k-points, with a search for the band edges over many further k-points): 64 s on 16 vCPUs (Intel Xeon).", "Together these used 43 vCPU-minutes."]}}